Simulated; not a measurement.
{"property": "how strain changes a point defect's energies", "host": "β-Ga2O3", "formula": "Ga2O3", "defect": "Mg on a site of Ga", "symbol": "Mg_Ga", "method": "Plane-wave PAW DFT, in a supercell of 170 sites with one k-point away from Γ, Gaussian smearing of 0.01 eV and no symmetry, at 0 K and without vibrations, dispersion or spin–orbit coupling. Each charge starts from its own lowest site, structure and spin, which a search of many sites, rebonded shapes and random moves had found in r²SCAN and HSE06, without strain and with an older build. HSE06 relaxed the atoms to 0.005 eV/Å without strain, and to 0.01 at each strain of the series. DD-r²SCAN, r²SCAN and HSEsol each moved the atoms again, without strain. Each method has its own lattice and elastic constants, and its cutoff's middle is 510 eV in HSE06, 570 eV in DD-r²SCAN, 570 eV in r²SCAN and 570 eV in HSEsol. DD-r²SCAN is a dielectric-dependent global hybrid on r²SCAN, whose 26.5% of exact exchange is the inverse of r²SCAN's optical permittivity. G₀W₀ gives only the slope of the host's gap, on r²SCAN's orbitals and lattice and among 4×2×2 k-points, and warned that its gap or screening isn't converged. Each relaxed cell was searched for lower electronic states, with an open shell's net spin held. A strained one starts from the unstrained structure and magnetic order, so another form may come lower under strain. Dipoles come from the stress less the perfect supercell's, averaged over the defect's own symmetry. Charged formation energies have Kumagai and Oba's correction, with r²SCAN's static permittivity and its slope in the strain. Their dipoles take the band edge's own slope, in place of the program's estimated offset.", "known_error": "Against measurements, and as a share of their mean size, HSE06 missed the volumes of 12 dopants in Si, Ge, GaAs and diamond by 20% on average, the pressure shifts of 16 levels in Si, Ge, GaAs and InP by 19%, and the traceless dipoles of 6 defects in Si and diamond by 26%, with every clear sign right. Most of those levels' shifts are largely the band's own. No other host was checked, and so no oxide or nitride.", "definitions": "Strain and stress are positive in tension. The conventional cell's a lies along x and its b in the plane of x and y, and tensors are listed as xx, yy, zz, yz, xz and xy. The elastic dipole is minus the formation energy's slope in the strain, with the atoms' chemical potentials fixed. The relaxation volume is that energy's slope in the pressure, where 1 Å³ is 6.24 meV/GPa. It's the crystal's change of volume at a fixed number of sites. An atom's listed neighbours are only its nearest, and may leave out bonds that are over about a tenth longer. A charged defect's values depend on where its electrons go, and have the Fermi level tied to the valence band's top unless they name the conduction band. Where a strain splits either edge, dipoles and slopes take its mean, while the series takes the highest valence state and the lowest conduction one. Under biaxial strain the crystal is a film on the named plane with a free face, and under uniaxial stress a bar along the named direction with free sides, both by linear elasticity. The values hold only for the printed form and its copies under the host's symmetry. Any form on an unlike site or along an unlike bond wasn't strained, though it can lie close in energy and have slopes of the other sign.", "notes": ["All the methods share a supercell and k-point that needn't have the host's symmetry. Where an unpaired electron has nearly equal orbitals to choose from, that can pick one or turn the dipole.", "r²SCAN has no value for the charge +1, since a carrier spread over the supercell.", "r²SCAN has no value for the charge 0, since its spin was shared out differently."], "host_crystal": {"space_group": "C2/m", "a_b_c_Å": {"HSE06": [12.279, 3.042, 5.808], "DD-r²SCAN": [12.163, 3.017, 5.77], "r²SCAN": [12.256, 3.04, 5.809], "HSEsol": [12.166, 3.019, 5.764]}, "β_in_HSE06_degrees": 103.8, "volume_per_atom_Å3": {"HSE06": 10.53, "DD-r²SCAN": 10.28, "r²SCAN": 10.51, "HSEsol": 10.28}, "bulk_modulus_GPa": {"HSE06": 181, "DD-r²SCAN": 197, "r²SCAN": 181, "HSEsol": 190}, "elastic_constants_in_HSE06_GPa": {"C11": 246, "C12": 127, "C13": 135, "C15": -19, "C22": 357, "C23": 81, "C25": 14, "C33": 358, "C35": 8, "C44": 52, "C46": 18, "C55": 76, "C66": 99}, "band_gap_eV": {"HSE06": 4.19, "DD-r²SCAN": 5.74, "r²SCAN": 3.02, "HSEsol": 4.31}, "gap_under_pressure_meV_per_GPa": {"HSE06": 46.3, "DD-r²SCAN": 44.7, "r²SCAN": 45.0, "HSEsol": 44.4, "G₀W₀": 53.8}, "dipole_to_add_per_unit_charge_for_the_conduction_band_in_HSE06_eV": [8.4, 7.8, 9.0, 0.0, -0.6, 0.0]}, "states": [{"charge": 1, "net_spin_μB": 2, "structure_in_HSE06": {"point_group_within_0.04_Å": "1", "in_words": "One Mg has 6 O at 1.99 to 2.15 Å, and lies on a site of Ga, which in the perfect crystal has 6 neighbours at a mean 2.00 Å. The largest moments, in μB, are 0.83 on O, 0.54 on O and 0.37 on O.", "nearest_atoms_Å": ["Mg 0.00 0.00 0.00", "O 0.28 1.51 -1.27", "O 1.92 -0.09 0.61", "O -0.18 1.53 1.35", "O -2.06 -0.07 -0.25", "O -0.18 -1.67 1.30", "O 0.23 -1.65 -1.35", "O -2.47 -0.06 2.07"]}, "Bader_charges_and_volumes_in_HSE06": "Mg +1.75 e and 4.5 Å³; the perfect host's Ga +2.01 e and 7.7 Å³; the perfect host's O -1.34 e and 12.4 Å³", "elastic_dipole_eV": {"HSE06": [8.4, 7.7, 2.0, -0.5, 1.2, -0.5], "DD-r²SCAN": [7.8, 8.3, 4.1, -0.4, 1.5, -0.5], "HSEsol": [8.4, 7.7, 1.9, -0.5, 1.1, -0.5]}, "relaxation_volume_Å3": {"HSE06": 5.8, "DD-r²SCAN": 5.7, "HSEsol": 5.5}, "relaxation_volume_with_the_Fermi_level_at_the_conduction_band_Å3": {"HSE06": 13.2, "DD-r²SCAN": 12.8, "HSEsol": 12.6}, "slopes_of_the_formation_energy": {"meV_per_%_of_biaxial_strain": {"(0 0 1)": {"HSE06": -151, "DD-r²SCAN": -137, "HSEsol": -151}}, "meV_per_%_of_strain_under_uniaxial_stress": {"[1 0 0]": {"HSE06": -59, "DD-r²SCAN": -45, "HSEsol": -60}}}}, {"charge": 0, "net_spin_μB": 1, "structure_in_HSE06": {"point_group_within_0.04_Å": "1", "in_words": "One Mg has 6 O at 1.98 to 2.15 Å, and lies on a site of Ga, which in the perfect crystal has 6 neighbours at a mean 2.00 Å. The largest moments, in μB, are 0.82 on O.", "nearest_atoms_Å": ["Mg 0.00 0.00 0.00", "O -1.93 -0.10 -0.46", "O 0.40 1.52 -1.26", "O 1.95 -0.10 0.64", "O -0.14 1.53 1.38", "O -0.14 -1.68 1.33", "O 0.30 -1.66 -1.33"]}, "Bader_charges_and_volumes_in_HSE06": "Mg +1.75 e and 4.5 Å³", "elastic_dipole_eV": {"HSE06": [4.0, 5.0, 5.0, -0.4, 1.3, 0.1], "DD-r²SCAN": [4.4, 5.5, 5.4, -0.5, 1.4, 0.1], "HSEsol": [3.9, 5.0, 4.8, -0.4, 1.4, 0.2]}, "relaxation_volume_Å3": {"HSE06": 4.1, "DD-r²SCAN": 4.1, "HSEsol": 3.8}, "slopes_of_the_formation_energy": {"meV_per_%_of_biaxial_strain": {"(0 0 1)": {"HSE06": -61, "DD-r²SCAN": -67, "HSEsol": -60}}, "meV_per_%_of_strain_under_uniaxial_stress": {"[1 0 0]": {"HSE06": -14, "DD-r²SCAN": -15, "HSEsol": -14}}}}, {"charge": -1, "net_spin_μB": 0, "structure_in_HSE06": {"point_group_within_0.1_Å": "m", "in_words": "One Mg has 6 O at 2.00 to 2.15 Å, and lies on a site of Ga, which in the perfect crystal has 6 neighbours at a mean 2.00 Å.", "nearest_atoms_Å": ["Mg 0.00 0.00 0.00", "O -1.97 0.00 -0.35", "O 0.39 1.59 -1.19", "O 0.39 -1.59 -1.19", "O 1.95 0.00 0.74", "O -0.15 -1.59 1.44", "O -0.15 1.59 1.44"]}, "Bader_charges_and_volumes_in_HSE06": "Mg +1.75 e and 4.5 Å³", "elastic_dipole_eV": {"HSE06": [3.6, 3.7, 3.4, 0.0, 0.1, 0.0], "DD-r²SCAN": [3.6, 3.9, 3.6, 0.0, 0.0, 0.0], "r²SCAN": [3.7, 3.7, 3.2, 0.0, 0.2, 0.0], "HSEsol": [3.6, 3.8, 3.4, 0.0, 0.1, 0.0]}, "relaxation_volume_Å3": {"HSE06": 3.2, "DD-r²SCAN": 3.0, "r²SCAN": 3.1, "HSEsol": 3.0}, "relaxation_volume_with_the_Fermi_level_at_the_conduction_band_Å3": {"HSE06": -4.3, "DD-r²SCAN": -4.1, "r²SCAN": -4.1, "HSEsol": -4.1}, "slopes_of_the_formation_energy": {"meV_per_%_of_biaxial_strain": {"(0 0 1)": {"HSE06": -53, "DD-r²SCAN": -52, "r²SCAN": -54, "HSEsol": -52}}, "meV_per_%_of_strain_under_uniaxial_stress": {"[1 0 0]": {"HSE06": -15, "DD-r²SCAN": -13, "r²SCAN": -16, "HSEsol": -14}}}}], "levels": [{"transition": "(+1/0)", "above_the_valence_band_eV": {"HSE06": 0.41, "DD-r²SCAN": 1.05, "HSEsol": 0.36}, "growth_of_its_distance_from_the_valence_band_meV_per_GPa": {"HSE06": -11, "DD-r²SCAN": -10, "HSEsol": -11}, "growth_of_its_distance_from_the_conduction_band_meV_per_GPa": {"HSE06": 57, "DD-r²SCAN": 55, "HSEsol": 55}}, {"transition": "(0/-1)", "above_the_valence_band_eV": {"HSE06": 0.8, "DD-r²SCAN": 1.56, "HSEsol": 0.71}, "growth_of_its_distance_from_the_valence_band_meV_per_GPa": {"HSE06": -6, "DD-r²SCAN": -7, "HSEsol": -5}, "growth_of_its_distance_from_the_conduction_band_meV_per_GPa": {"HSE06": 52, "DD-r²SCAN": 51, "HSEsol": 49}}], "agreement_of_the_methods": "Each of the defect's volumes and slopes has 3 to 4 methods. Of the 15 that aren't close to zero, they agree on every sign, and their range is a median 6% of the largest size. They agree on the order of the charges' volumes.", "series_in_HSE06": {"hydrostatic_pressure": {"volume_change_%": [-1.5, 0.0, 1.5], "pressure_GPa": [2.8, 0.0, -2.63], "band_gap_eV": [4.316, 4.19, 4.065], "charge_+1": {"change_in_formation_energy_meV": [95, 0, -98], "the_same_at_the_conduction_band_meV": [221, 0, -223], "mean_distance_from_Mg_to_its_6_nearest_O_Å": [2.054, 2.067, 2.08]}, "charge_0": {"change_in_formation_energy_meV": [67, 0, -70], "mean_distance_from_Mg_to_its_6_nearest_O_Å": [2.055, 2.068, 2.081]}, "charge_-1": {"change_in_formation_energy_meV": [52, 0, -55], "mean_distance_from_Mg_to_its_6_nearest_O_Å": [2.061, 2.074, 2.088]}, "(+1/0)_above_the_valence_band_eV": [0.382, 0.41, 0.438], "(0/-1)_above_the_valence_band_eV": [0.783, 0.797, 0.812]}, "biaxial_strain_on_(0 0 1)": {"strain_%": [-2.0, -1.0, 0.0, 1.0, 2.0], "stress_GPa": [-7.17, -3.62, 0.0, 3.62, 7.17], "volume_change_per_unit_strain": 1.39, "band_gap_eV": [4.386, 4.293, 4.19, 4.038, 3.861], "rise_of_the_valence_top_beyond_its_mean_slope_meV": [-2, -1, 0, 41, 98], "charge_+1": {"change_in_formation_energy_meV": [267, 143, 0, -113, -221], "the_same_at_the_conduction_band_meV": [463, 246, 0, -265, -551], "mean_distance_from_Mg_to_its_6_nearest_O_Å": [2.042, 2.053, 2.067, 2.081, 2.095]}, "charge_0": {"change_in_formation_energy_meV": [113, 59, 0, -64, -133], "mean_distance_from_Mg_to_its_6_nearest_O_Å": [2.043, 2.055, 2.068, 2.081, 2.095]}, "charge_-1": {"change_in_formation_energy_meV": [92, 50, 0, -98, -219], "mean_distance_from_Mg_to_its_6_nearest_O_Å": [2.049, 2.061, 2.074, 2.088, 2.103]}, "(+1/0)_above_the_valence_band_eV": [0.256, 0.325, 0.41, 0.459, 0.498], "(0/-1)_above_the_valence_band_eV": [0.776, 0.789, 0.797, 0.763, 0.711]}, "uniaxial_stress_along_[1 0 0]": {"strain_%": [-1.0, 0.0, 1.0], "stress_GPa": [-1.6, 0.0, 1.59], "volume_change_per_unit_strain": 0.39, "band_gap_eV": [4.221, 4.19, 4.157], "charge_+1": {"change_in_formation_energy_meV": [57, 0, -57], "the_same_at_the_conduction_band_meV": [88, 0, -90], "mean_distance_from_Mg_to_its_6_nearest_O_Å": [2.064, 2.067, 2.07]}, "charge_0": {"change_in_formation_energy_meV": [14, 0, -13], "mean_distance_from_Mg_to_its_6_nearest_O_Å": [2.066, 2.068, 2.07]}, "charge_-1": {"change_in_formation_energy_meV": [14, 0, -17], "mean_distance_from_Mg_to_its_6_nearest_O_Å": [2.072, 2.074, 2.077]}, "(+1/0)_above_the_valence_band_eV": [0.366, 0.41, 0.454], "(0/-1)_above_the_valence_band_eV": [0.798, 0.797, 0.793]}}, "run_times": ["HSE06 relaxation and search for lower states of the perfect supercell, in the DFT code (170 atoms): 29 s on one H200.", "HSE06 relaxation and search for lower states, in the DFT code, 2 runs (170 atoms): 36 to 44 s each on one H200.", "HSE06 relaxations and searches for lower states under strain of the perfect supercell, in the DFT code, 2 runs (170 atoms): 53 to 57 s each on one H200.", "HSE06 relaxations and searches for lower states under strain of the perfect supercell, in the DFT code (170 atoms): 91 s on one H100.", "HSE06 relaxations and searches for lower states under strain, in the DFT code, 2 runs (170 atoms): 211 to 234 s each on one H200.", "HSE06 relaxations and searches for lower states under strain, in the DFT code (170 atoms): 275 s on one H100.", "HSE06 relaxation and search for lower states, in the DFT code (170 atoms): 37 s on one H100.", "DD-r²SCAN relaxation and search for lower states of the perfect supercell, in the DFT code (170 atoms): 42 s on one H200.", "DD-r²SCAN relaxation and search for lower states, in the DFT code, 3 runs (170 atoms): 44 to 72 s each on one H200.", "r²SCAN relaxation and search for lower states of the perfect supercell, in the DFT code (170 atoms): 139 s on 8 vCPUs (AMD EPYC).", "r²SCAN relaxation and search for lower states, in the DFT code, 3 runs (170 atoms): 189 to 721 s each on 8 vCPUs (AMD EPYC).", "HSEsol relaxation and search for lower states of the perfect supercell, in the DFT code (170 atoms): 41 s on one H100.", "HSEsol relaxation and search for lower states, in the DFT code, 3 runs (170 atoms): 50 to 68 s each on one H200."]}